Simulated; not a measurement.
{"series": "Adsorption of the compounds MMe3 on aminated monoclinic HfO₂(001), with 3.8 bridging NH₂ and 3.8 bridging OH per nm²", "what_changes": "the central atom M", "about": "These values are gathered from the members' own records, and the series may have further members that aren't given here. A pair of members is compared in the methods that have both. The methods disagree on it if two put it in opposite orders, each by more than any stated margin, and it's otherwise too close to tell if one is within that margin. Signs are counted likewise. A percentage is null where the mean size is within the margin. Agreement between methods doesn't show that they're right.", "quantities": [{"quantity": "adsorption energy, in eV", "methods_and_checks": ["Plane-wave PAW DFT, with one adsorbate in a periodic slab's cell. A learned potential proposed the poses, r²SCAN+rVV10 relaxed the best, and the other functionals took its lowest structure, which they relaxed again on metals and left as it was elsewhere, so another form may be lower in them. Each value is for the lowest structure found in which the adsorbate stays whole, counted from the clean slab and the free adsorbate, and is negative for binding. A member that reacted in every start, or in effect in its lowest structure, is missing. Reactions weren't searched for and no barrier was calculated, so a member with no remark on a lower product may be only metastable too. Members can also differ in their cell, as each one's coverage shows, and unlike surfaces in their slab's thickness and in how fully they're ended."], "members": [{"member": "AlMe3", "note": "0.9 per nm²; Al bonded to the surface's O at 1.89 Å; counted from a metastable form of the clean slab; counted from the monomer, though its vapour can be largely dimers; its class is unchecked against measurements", "r²SCAN+rVV10": -1.62, "rev-vdW-DF2": -1.3, "RPBE-D3": -1.33, "HSE06-D3": -1.73, "ωB97M-V": -1.66}, {"member": "GaMe3", "note": "0.9 per nm²; Ga bonded to the surface's O at 2.10 Å; counted from a metastable form of the clean slab; its class is unchecked against measurements", "r²SCAN+rVV10": -1.09, "rev-vdW-DF2": -0.8, "RPBE-D3": -0.87, "HSE06-D3": -1.18, "ωB97M-V": -1.12}, {"member": "InMe3", "note": "0.9 per nm²; In bonded to the surface's O at 2.32 Å; counted from a metastable form of the clean slab; its class is unchecked against measurements", "r²SCAN+rVV10": -1.17, "rev-vdW-DF2": -0.87, "RPBE-D3": -0.94, "HSE06-D3": -1.27, "ωB97M-V": -1.22}], "agreement": {"margin": 0.05, "all methods": {"on_each_member's_sign": {"agree": 3, "disagree": 0}, "on_each_pair's_order": {"agree": 3, "disagree": 0}}, "rev-vdW-DF2 against r²SCAN+rVV10": {"on_each_member's_sign": {"agree": 3, "disagree": 0}, "on_each_pair's_order": {"agree": 3, "disagree": 0}, "mean_difference": 0.303, "mean_absolute_difference_as_percent_of_the_mean_size": 23.5, "mean_absolute_difference_in_changes_between_members_as_percent_of_their_mean_size": 5.7}, "RPBE-D3 against r²SCAN+rVV10": {"on_each_member's_sign": {"agree": 3, "disagree": 0}, "on_each_pair's_order": {"agree": 3, "disagree": 0}, "mean_difference": 0.247, "mean_absolute_difference_as_percent_of_the_mean_size": 19.1, "mean_absolute_difference_in_changes_between_members_as_percent_of_their_mean_size": 13.2}, "HSE06-D3 against r²SCAN+rVV10": {"on_each_member's_sign": {"agree": 3, "disagree": 0}, "on_each_pair's_order": {"agree": 3, "disagree": 0}, "mean_difference": -0.1, "mean_absolute_difference_as_percent_of_the_mean_size": 7.7, "mean_absolute_difference_in_changes_between_members_as_percent_of_their_mean_size": 3.8}, "ωB97M-V against r²SCAN+rVV10": {"on_each_member's_sign": {"agree": 3, "disagree": 0}, "on_each_pair's_order": {"agree": 3, "disagree": 0}, "mean_difference": -0.04, "mean_absolute_difference_as_percent_of_the_mean_size": 3.1, "mean_absolute_difference_in_changes_between_members_as_percent_of_their_mean_size": 3.8}}}]}